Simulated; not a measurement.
{"formula": "Cs2Ac2Ti3O10", "space_group": "I4/mmm", "property": "band gap", "method": {"name": "HSE06, without phonons or spin–orbit coupling, but for the values that name the coupling", "program": "dft", "known_error": "In our tests on 25 oxides of early transition metals to which it gave 2 to 4 eV, HSE06 missed the measured gap, mostly an edge of absorption, by 0.4 eV on average, and was usually too wide."}, "notes": ["The change that spin–orbit coupling makes to the gap is from HSE06 made self-consistent with it.", "Coordinates of k are in the reciprocal axes of the conventional cell."], "structure": {"cell": {"a": 3.961, "c": 32.375}, "sites": [["Cs", "4e", 0, 0, 0.295], ["Ac", "4e", 0, 0, 0.4337], ["Ti", "2a", 0, 0, 0], ["Ti", "4e", 0, 0, 0.1304], ["O", "4c", 0, 0.5, 0], ["O", "4e", 0, 0, 0.0592], ["O", "4e", 0, 0, 0.184], ["O", "8g", 0, 0.5, 0.1192]], "relaxed_in": "r²SCAN", "starting_structure": "a guess, made by putting other elements into another crystal's structure, and relaxing or resizing it with learned potentials"}, "values": {"band_gap_eV": 3.42, "gap_type": "indirect", "valence_top_at": "zone-boundary point k = (0.5, 0.5, 0)", "conduction_bottom_at": "Γ", "least_direct_gap_eV": 3.52, "least_direct_gap_at": "Γ", "band_gap_with_spin_orbit_eV": 3.4, "gap_type_with_spin_orbit": "direct, or nearly so", "least_direct_gap_with_spin_orbit_eV": 3.4}, "ground_state": {"method": "r²SCAN", "program": "dft", "energy_above_hull_meV_per_atom": 0, "band_gap_eV": 2.35, "band_gap_with_spin_orbit_eV": 2.34, "magnetic_order": "none"}, "run_times": {"this_property": ["HSE06 single point with band energies (17 atoms, 49 k-points, bands at 5 k-points): 32 s on 32 vCPUs (AMD EPYC).", "HSE06 single point with band energies (17 atoms, 25 k-points, bands at 1 k-point): 17 s on 16 vCPUs (AMD EPYC).", "HSE06+SOC single point with band energies (17 atoms, 25 k-points, bands at 1 k-point): 5.6 min on 32 vCPUs (AMD EPYC).", "Together these used 3.4 vCPU-hours."]}}